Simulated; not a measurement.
{"film": "amorphous In–Ga–Zn oxide (In:Ga:Zn = 2:1:3)", "defect": "one added O", "series": "Added O atoms in amorphous In–Ga–Zn oxide (In:Ga:Zn = 2:1:3), from site to site", "method": "Plane-wave PAW DFT in our DFT code, at the one k-point (¼, ¼, ¼) and at the film's own fixed lattice. r²SCAN found the structures, with the middle of a smooth cutoff at 330 eV in the searches and then at 540 eV. HSE06, DD-PBE0 and HISS are single points at those structures, at 510 eV. DD-PBE0 has 1/ε∞ = 0.26 of exact exchange, by the film's calculated ε∞, and HISS is a double range-separated hybrid. An even number of electrons was relaxed without spin, and then tested for a lower magnetic state in r²SCAN, but in the hybrids only at a peroxide's saddles with a narrow gap. \"HSE06, relaxed\" is no single point, but has each structure converged again in HSE06. At each charge DFT relaxed starting structures about the site. Where a first round of those gave a form of the wanted sort, with an even number of electrons, a learned potential proposed more. The lowest form of that sort was taken, which needn't be the lowest in the cell. Where hops were searched, it then settled, step by step, into any lower minimum that it reaches with its charge kept, either over less than 0.2 eV or, if that minimum is no hop away, by a way no higher than its lowest hop. The film wasn't annealed about it. At −2 the added O is an oxide ion like the rest, and is taken to be the one that is left over when all O are matched to the perfect film's sites by the least movement. At 0 two O are bonded, as a peroxide. The first starts lay within about 3.5 Å of the chosen O, and were followed wherever they relaxed to. The charge −1, which has one hole within 4.2 Å of the added O, was searched from their forms. A single hole counts as trapped if two atoms have at least 0.45 of its spin in r²SCAN, by Hirshfeld's moments. r²SCAN tends to spread a hole, and to distort the film too little about it. It may find none where a hybrid would, and the hybrids' single points may bind one too weakly. That, or a missed form, would make the correlation energy U too low. So a hole was also relaxed in HSE06 directly, with the metals pushed back from one O near the defect, and the spin set there. It began from r²SCAN's lowest minimum, or from the form with no hole, and r²SCAN's starts may include its result. In \"HSE06, relaxed\", levels and comparisons between sites take the lower of the two forms, unless that hole went over 4.2 Å away. Where it's over 0.1 eV the lower, those comparisons leave out the other methods' values that involve this charge, as a film's means always do. They leave out those values in every method where HSE06's hole didn't stay at the defect, and r²SCAN's lies over 0.2 eV above one that spread or went elsewhere. A hop moves the defect by over 1.5 Å, or changes which anions are bonded to each other. It keeps its charge all the way, and in r²SCAN has a barrier back of at least 0.15 eV. Ways on which the charge leaves for a band weren't aimed at, and don't count. An oxide ion often moves by pushing on the next, so any O within 3 Å of it may make that move. But where the spare's own place moves no more than 1.5 Å, it's called a rearrangement, and isn't ranked among the ion's hops. A peroxide's paths were searched without spin, so a lower one on which its two holes part would be missed. A hop's barrier is r²SCAN's highest saddle over the start, with no zero-point energy or correction for images. Where it has several, those within 0.1 eV of that one were tested too, and some lower ones, as where its prefactor is large. So was every saddle at which a peroxide's bond is over 1.6 Å long, or shared with a third O, as the hybrids raise those. Its rate adds the waiting time over any of them that lengthens the wait by a quarter or more in some method. An untested one may still be the slowest. A rate is along that one way, and counts no time in any minimum but the start. A hop's end may fall further. A single hop may be undone, so these aren't the activation energies of diffusion. Climbing-image nudged elastic bands (NEBs) ran towards the likeliest neighbouring minima. A saddle was sought at each hump, and any that converged was relaxed down both sides, until saddles, or NEBs with no hump, joined the two ends, or a few rounds had run. The lowest hops found are given, with each sort of end in turn. Rates are from harmonic transition-state theory with quantum modes and no thermal expansion, times Skodje and Truhlar's tunnelling factor for a parabolic barrier. A prefactor is one saddle's rate divided by exp(−barrier/kT), so it includes the zero-point energy, which the barrier leaves out. Every method's rate has r²SCAN's prefactor, in which any other mode within 15 cm⁻¹ of zero counts as 15. The modes are the whole cell's, at the lower cutoff. Structures and charges are r²SCAN's. A way that was still unjoined after a few rounds of NEBs was dropped, unless those put it under every joined hop, in which case more were run. In, Ga and Zn count as bonded to O, F or N within 2.65, 2.35 and 2.5 Å, and to Cl within 0.35 more. Two anions are bonded within 2.1 Å, or 2.3 with Cl. A metal's count of O leaves out an added O₂. Its bond to O is broken or made if it passes that length by 0.15 Å on both sides.", "film's_making": "The film is modelled by 7 cubic, periodic and stoichiometric cells of 162 atoms, with no surface and no hydrogen of their own. A learned potential cooled each from a melt, at 10 K/ps from 1,900 to 700 K, at no pressure. 3 more of this film's cells were dropped for beginning to crystallise. r²SCAN relaxed the cells to zero pressure, though a cube keeps a shear stress of about 1 GPa, and aged them: it put a vacancy (neutral, and +2) or a proton at each O, or a hydride beside each metal atom, relaxed, undid that and relaxed again, and kept any form that was over 0.04 eV lower with no O–O or metal–metal bond. A wider search can still find lower ones. A sputtered or ALD film isn't made so, and its structure may differ.", "known_errors": "At 14 sites of seven such defects in two compositions, r²SCAN's search was repeated with about twice the starts and paths. Two, of F and Cl in an O's place, found lower starts and hadn't ended. Of the others' 14 lowest barriers, eight stayed within 0.05 eV, and six fell, by 3 to 23%, so a lower hop is often missed. Converged again in cells four times as large, in r²SCAN at the lower cutoff, 13 barriers moved by 0.06 eV (root mean square; 4% of their mean), and one of them by about 20%. Another, which moves 26 atoms, didn't converge there. At the same structures, 94 r²SCAN barriers, none of them O₂'s, differed in VASP by 0.05 eV (root mean square; 4% of their mean), and the oxide ion's by 9%. Against the RPA at the same structures, 131 barriers of F, Cl, N₂ and the oxide ion differed by 8% in r²SCAN, 4% in HSE06, 5% in DD-PBE0 and 14% in HISS (root mean squares, over their mean of 1.3 eV). But 31 of a peroxide were on average 5% under the RPA's in r²SCAN, and 28% over it in HSE06, 33% in DD-PBE0 and 55% in HISS. These defects' prefactors weren't tested, and nor was the harmonic approximation.", "lab_check": "We know of no measured barrier or rate that is surely this defect's, so these values are unchecked.", "cell": {"atoms": "In24 Ga12 Zn36 O90", "side_Å": 12.76, "film's_density_g/cm³": 6.06}, "site": "cell 7, site 80, an O that was chosen at random, apart from its cell's others", "charges": [{"charge": "−2", "start": {"it_is": "an oxide ion", "its_anions": [{"atom": "O", "its_metals_(and_how_many_O_each_has)": "Ga at 1.82 Å (4 O), Ga at 1.93 Å (5 O), Zn at 1.96 Å (4 O)", "Bader_charge_e": -1.32}]}, "other_charges'_lowest_forms,_with_electrons_at_the_conduction_edge": {"0": {"away_Å": 2.9, "over_this_start,_with_that_move_but_no_barrier_eV": {"r²SCAN": 1.69, "HSE06": 2.04, "DD-PBE0": 2.73, "HISS": 2.89, "HSE06, relaxed": 2.1}}, "−1": {"away_Å": 0.0, "over_this_start,_with_that_move_but_no_barrier_eV": {"HSE06, relaxed": 1.44}}}, "search": "22 relaxations at neighbouring places, 32 NEBs and 29 saddles, some of which may be the same", "hops": [{"hop": "the spare oxide ion moves on", "the_spare's_place_moves,_whichever_O_takes_it,_by_Å": 4.49, "saddles_on_the_way": 2, "film's_change": {"furthest_move": "O by 1.83 Å", "move_over_0.5_Å": "13 O, 1 Ga, 3 Zn and 2 In", "bonds_broken": "7 In–O, 2 Ga–O and 5 Zn–O", "bonds_made": "3 In–O, 1 Ga–O and 6 Zn–O"}, "saddle": {"its_unstable_mode_moves_most": "O", "moving_O's_metals": "Zn at 1.86 Å (4 O), In at 2.00 Å (5 O)", "atoms_within_3.5_Å_of_the_moving_O_xyz": "O 0.00 0.00 0.00; Zn 1.60 0.37 -0.88; In -0.55 1.41 1.30; O -2.07 -0.21 1.76; Zn -2.77 -0.09 -0.06; Zn -0.87 1.59 -2.22; O -2.27 1.60 -0.89; Zn -1.06 -1.85 2.01; O 2.87 0.01 0.78; O 1.00 2.10 -1.92; Ga 2.23 -1.42 1.67; O 0.71 -1.60 2.79; O -0.82 0.01 -3.28", "imaginary_wavenumber_cm⁻¹": 84}, "end": {"it_is": "an oxide ion", "its_anions": [{"atom": "O", "its_metals_(and_how_many_O_each_has)": "Zn at 1.92 Å (4 O), In at 2.01 Å (5 O), Zn at 2.13 Å (5 O), Zn at 2.49 Å (5 O)", "Bader_charge_e": -1.24}]}, "end_over_the_start_eV": {"r²SCAN": 1.0, "HSE06": 0.98, "DD-PBE0": 0.99, "HISS": 0.99, "HSE06, relaxed": 0.98}, "barrier_eV": {"r²SCAN": 1.32, "HSE06": 1.31, "DD-PBE0": 1.32, "HISS": 1.35, "HSE06, relaxed": 1.3}, "barrier's_range_across_methods": {"eV": 0.05, "percent_of_their_mean": 4}, "zero-point_change_eV": -0.02, "other_saddles_that_slow_it": [{"over_r²SCAN's_highest_eV": {"r²SCAN": -0.18, "HSE06": -0.15, "DD-PBE0": -0.16, "HISS": -0.2}, "imaginary_wavenumber_cm⁻¹": 130, "zero-point_change_eV": 0.0, "prefactor_THz": {"100 °C": 120.0, "250 °C": 130.0, "400 °C": 140.0}}], "rates": {"100 °C": {"prefactor_THz": 3500.0, "log10_of_the_rate_per_second": {"r²SCAN": -2.3, "HSE06": -2.2, "DD-PBE0": -2.3, "HISS": -2.7, "HSE06, relaxed": -2.1}, "range_in_decades": 0.6}, "250 °C": {"prefactor_THz": 4200.0, "log10_of_the_rate_per_second": {"r²SCAN": 2.7, "HSE06": 2.7, "DD-PBE0": 2.7, "HISS": 2.5, "HSE06, relaxed": 2.8}, "range_in_decades": 0.3}, "400 °C": {"prefactor_THz": 4600.0, "log10_of_the_rate_per_second": {"r²SCAN": 5.4, "HSE06": 5.4, "DD-PBE0": 5.3, "HISS": 5.3, "HSE06, relaxed": 5.4}, "range_in_decades": 0.2}}, "notes": ["Its prefactor is unusually large, as the modes are much softer at the saddle. The harmonic rate may be too high.", "Its rates count the other saddle given too, while the barrier and the prefactor beside them are those of r²SCAN's highest alone. A height over it is from single points at both saddles, as the search left them, with spin tested only at a narrow gap. Relaxed HSE06 takes HSE06's.", "Much of the cell rearranges on the way, so its barrier and prefactor may depend strongly on the cell's size."]}, {"hop": "the spare oxide ion moves on", "the_spare's_place_moves,_whichever_O_takes_it,_by_Å": 3.03, "saddles_on_the_way": 2, "film's_change": {"furthest_move": "O by 2.12 Å", "move_over_0.5_Å": "11 O, 1 Ga, 4 In and 1 Zn", "bonds_broken": "6 In–O, 1 Ga–O and 6 Zn–O", "bonds_made": "4 In–O, 2 Ga–O and 6 Zn–O"}, "saddle": {"its_unstable_mode_moves_most": "O", "moving_O's_metals": "Ga at 1.83 Å (5 O), Ga at 1.87 Å (5 O), Zn at 2.01 Å (4 O), In at 2.64 Å (6 O)", "atoms_within_3.5_Å_of_the_moving_O_xyz": "O 0.00 0.00 0.00; Ga -1.68 0.16 0.71; Ga 1.14 0.56 -1.37; Zn 1.04 -1.36 1.07; O 2.35 -0.61 -0.25; O -1.87 -1.67 -0.15; O -0.56 0.52 -2.46; In -0.67 -1.83 -1.78; O -0.25 -1.26 2.47; O 1.68 2.22 -0.95; O -1.22 1.42 2.35; O -2.65 1.42 -0.32; Zn 0.33 0.47 3.19; Zn -1.82 1.89 -1.97; O 2.13 0.87 2.50", "imaginary_wavenumber_cm⁻¹": 79}, "end": {"it_is": "an oxide ion", "its_anions": [{"atom": "O", "its_metals_(and_how_many_O_each_has)": "Zn at 1.90 Å (4 O), Zn at 1.94 Å (4 O), In at 2.07 Å (6 O), Ga at 2.26 Å (5 O)", "Bader_charge_e": -1.32}]}, "end_over_the_start_eV": {"r²SCAN": 1.12, "HSE06": 1.14, "DD-PBE0": 1.14, "HISS": 1.16, "HSE06, relaxed": 1.14}, "barrier_eV": {"r²SCAN": 1.42, "HSE06": 1.54, "DD-PBE0": 1.55, "HISS": 1.75, "HSE06, relaxed": 1.54}, "barrier's_range_across_methods": {"eV": 0.33, "percent_of_their_mean": 21}, "zero-point_change_eV": -0.07, "rates": {"100 °C": {"prefactor_THz": 1100.0, "log10_of_the_rate_per_second": {"r²SCAN": -4.1, "HSE06": -5.7, "DD-PBE0": -5.9, "HISS": -8.5, "HSE06, relaxed": -5.7}, "range_in_decades": 4.5}, "250 °C": {"prefactor_THz": 990.0, "log10_of_the_rate_per_second": {"r²SCAN": 1.4, "HSE06": 0.2, "DD-PBE0": 0.0, "HISS": -1.8, "HSE06, relaxed": 0.2}, "range_in_decades": 3.2}, "400 °C": {"prefactor_THz": 930.0, "log10_of_the_rate_per_second": {"r²SCAN": 4.4, "HSE06": 3.5, "DD-PBE0": 3.3, "HISS": 1.9, "HSE06, relaxed": 3.5}, "range_in_decades": 2.5}}, "notes": ["Much of the cell rearranges on the way, so its barrier and prefactor may depend strongly on the cell's size."]}], "barriers_of_the_other_hops_that_were_found,_in_r²SCAN_at_the_lower_cutoff_eV": [1.79, 1.93, 2.08]}, {"charge": "0", "start": {"it_is": "a peroxide ion", "bonds": ["O–O at 1.500 Å"], "its_anions": [{"atom": "O", "its_metals_(and_how_many_O_each_has)": "Zn at 2.00 Å (5 O), Zn at 2.06 Å (4 O), Zn at 2.18 Å (5 O)", "Bader_charge_e": -0.73}, {"atom": "O", "its_metals_(and_how_many_O_each_has)": "Zn at 1.95 Å (4 O), In at 2.25 Å (6 O)", "Bader_charge_e": -0.69}]}, "other_charges'_lowest_forms,_with_electrons_at_the_conduction_edge": {"−1": {"away_Å": 2.9, "over_this_start,_with_that_move_but_no_barrier_eV": {"HSE06, relaxed": -0.67}}, "−2": {"away_Å": 2.9, "over_this_start,_with_that_move_but_no_barrier_eV": {"r²SCAN": -1.69, "HSE06": -2.04, "DD-PBE0": -2.73, "HISS": -2.89, "HSE06, relaxed": -2.1}}}, "search": "36 relaxations at neighbouring places, 12 NEBs and 19 saddles, some of which may be the same", "hops": [{"hop": "the peroxide moves whole", "saddles_on_the_way": 2, "film's_change": {"furthest_move": "O by 2.25 Å", "move_over_0.5_Å": "2 O", "bonds_broken": "1 In–O and 2 Zn–O", "bonds_made": "1 Ga–O and 1 Zn–O"}, "saddle": {"its_unstable_mode_moves_most": "O", "bonds": ["O–O at 1.503 Å"], "its_anions": [{"atom": "O", "its_metals_(and_how_many_O_each_has)": "Zn at 1.93 Å (4 O), Zn at 2.07 Å (4 O), Zn at 2.45 Å (6 O)", "Bader_charge_e": -0.77}, {"atom": "O", "its_metals_(and_how_many_O_each_has)": "Zn at 2.03 Å (6 O), Zn at 2.11 Å (5 O)", "Bader_charge_e": -0.69}], "moving_O's_metals": "Zn at 2.03 Å (6 O), Zn at 2.11 Å (5 O)", "atoms_within_3.5_Å_of_the_moving_O_xyz": "O 0.00 0.00 0.00; O 1.12 -0.95 0.31; Zn -0.90 -0.72 1.68; Zn 0.09 1.82 -1.06; Zn 0.12 -2.61 -0.41; O -2.49 0.21 0.95; O -0.31 1.21 2.44; O -1.56 -2.26 0.50; O 0.61 0.84 -2.64; In 1.70 1.52 1.91; Zn 2.80 -0.83 -0.62; Zn -1.77 2.07 1.35; O 1.64 2.59 0.05; O -1.52 2.66 -0.43; Ga -2.79 -1.20 -0.64; O 0.12 -2.25 -2.33; Ga 0.07 -0.69 -3.33", "imaginary_wavenumber_cm⁻¹": 88}, "end": {"it_is": "a peroxide ion", "bonds": ["O–O at 1.509 Å"], "its_anions": [{"atom": "O", "its_metals_(and_how_many_O_each_has)": "Zn at 2.01 Å (4 O), Zn at 2.13 Å (4 O), Zn at 2.16 Å (5 O)", "Bader_charge_e": -0.74}, {"atom": "O", "its_metals_(and_how_many_O_each_has)": "Ga at 2.10 Å (6 O), Zn at 2.30 Å (5 O), Ga at 2.34 Å (5 O)", "Bader_charge_e": -0.69}]}, "end_over_the_start_eV": {"r²SCAN": 0.68, "HSE06": 0.74, "DD-PBE0": 0.75, "HISS": 0.88, "HSE06, relaxed": 0.75}, "barrier_eV": {"r²SCAN": 0.87, "HSE06": 0.89, "DD-PBE0": 0.89, "HISS": 0.93, "HSE06, relaxed": 0.89}, "barrier's_range_across_methods": {"eV": 0.06, "percent_of_their_mean": 7}, "zero-point_change_eV": -0.03, "rates": {"100 °C": {"prefactor_THz": 19.0, "log10_of_the_rate_per_second": {"r²SCAN": 1.6, "HSE06": 1.2, "DD-PBE0": 1.2, "HISS": 0.7, "HSE06, relaxed": 1.2}, "range_in_decades": 0.9}, "250 °C": {"prefactor_THz": 19.0, "log10_of_the_rate_per_second": {"r²SCAN": 4.9, "HSE06": 4.7, "DD-PBE0": 4.7, "HISS": 4.3, "HSE06, relaxed": 4.7}, "range_in_decades": 0.6}, "400 °C": {"prefactor_THz": 18.0, "log10_of_the_rate_per_second": {"r²SCAN": 6.8, "HSE06": 6.6, "DD-PBE0": 6.6, "HISS": 6.3, "HSE06, relaxed": 6.6}, "range_in_decades": 0.5}}}], "barriers_of_the_other_hops_that_were_found,_in_r²SCAN_at_the_lower_cutoff_eV": [1.03, 1.04, 1.13, 1.34, 1.46, 2.05], "notes": ["In r²SCAN, HSE06, DD-PBE0, HISS and relaxed HSE06, another charge's lowest form lies under the top of every hop that was found, so it may sooner change its charge in a film that has free electrons. Doing so in place may take more."]}], "note_on_the_runs": "A run of rough relaxations has up to four, with the time of all and the steps of the longest.", "run_times": ["rough r²SCAN relaxations of a search, in our DFT code, 15 runs (163 atoms): 426 to 3,868 s each on 4 vCPUs (AMD EPYC, AMD EPYC 9755, Intel Xeon).", "rough r²SCAN bands, with their saddles and descents, in our DFT code, 44 runs (163 atoms): 182 to 3,128 s each on 4 vCPUs (AMD EPYC, AMD EPYC 9755, Intel Xeon).", "r²SCAN saddle search and single point, in our DFT code, 3 runs (163 atoms): 237 to 281 s each on 8 vCPUs (AMD EPYC, AMD EPYC 9755, Intel Xeon).", "single points in HSE06, DD-PBE0, HISS, with the search for lower states, in our DFT code, 6 runs (163 atoms): 37 to 63 s each on one H100.", "HSE06 saddle search and single point, in our DFT code, 3 runs (163 atoms): 29 to 34 s each on one H100.", "r²SCAN relaxation and single point, in our DFT code, 3 runs (163 atoms): 165 to 324 s each on 8 vCPUs (AMD EPYC, AMD EPYC 9755).", "HSE06 relaxation and single point, in our DFT code, 3 runs (163 atoms): 22 to 27 s each on one H100.", "the whole cell's rough r²SCAN force constants, by finite differences, in our DFT code, 6 runs (163 atoms): 157 to 175 s each on one H100.", "single points in r²SCAN, HSE06, DD-PBE0, HISS, with the search for lower states, in our DFT code, 3 runs (163 atoms): 40 to 41 s each on one H100."]}